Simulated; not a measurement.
{"material": "I4₁md TaAs(001) on P4₂/mnm RuIn₃(001)", "family": "metals on semiconductors and insulators", "design": {"substrate": "RuIn3", "film": "TaAs", "fit": 1}, "method": "One abrupt interface between two stoichiometric slabs in vacuum, at 0 K, with the film strained to the substrate. Indices are on the axes of each space group's standard setting. Each crystal was relaxed beforehand in r²SCAN+rVV10 in VASP. The learned potential PET-MAD ranked its faces and endings, and with D3 chose the arrangement, and but for magnetic metals and some other magnets set the film's thinning and inner displacements and each slab's far face, which DFT holds as they are. r²SCAN+rVV10 in our DFT code (PAW, 480 eV, dipole correction) relaxed up to 6 Å on each side of the interface, and the same atoms of each slab alone, for up to three pairs of endings. The values are those of the pair with the highest work of separation less the cost of its two cuts, which is the potential's less what the bare slabs gain in DFT. Band edges are those of the unstrained bulk crystals in HSE06, plus any spin–orbit shift from r²SCAN in VASP, lined up by the atoms' potentials in each slab's middle, and followed to the interface along any field there.", "check_against_measurements": {"summary": "The barriers were compared with published measurements on 249 pairs, whatever face was measured and with a pair's two barriers related by its measured gap, and were 0.45 eV off for electrons and 0.53 for holes (root mean square), with the largest misses on wide gaps. Their differences between two substrates under one metal beat predicting none, though for electrons only narrowly without the gaps of over 5 eV, but those between two metals on one substrate didn't: they were 0.44 eV off against 0.38, though 70% of those measured at 0.2 eV or more had the right sign. The works were compared with those of 62 pairs, mostly from liquid drops on ceramics or glass and then raised by 28% (the median by which the solid metals' calculated surface energies exceed their liquids' measured surface tensions), and were 0.76 J/m² too high on average, most of all on nitrides, SiC and diamond, and their differences were worse than predicting none (1.04 against 0.54 J/m²). The dipole is unchecked. Where two metals' barriers were calculated to differ by 0.65 eV or more, the measured difference was typically a third of that, so a ranking of metals is the calculation's, and may not hold in real contacts. The 25 electron barriers that were calculated at 0.6 eV or less, with 1.5 eV or more for holes, were 0.5 eV too low on average. About a fifth of the library was added after this comparison: most of its magnets, ordered alloys and semimetals, every crystal of over 24 atoms, and those with Pr, Nd or a noble gas. Eleven electron barriers with those metals, seven of them Cr's, were then 0.77 eV off, or 0.43 without Cr on BN, which was 2.2 eV too low. Three more were stopped unfinished.", "properties": {"electron barrier": {"bar": "missed, with an error in a change of substrate of 0.63 eV, against a bar of 0.40 and 1.31 for predicting no change", "least_change_taken_as_resolved": "0.65 eV"}, "hole barrier": {"bar": "missed, with an error in a change of substrate of 0.80 eV, against a bar of 0.40 and 1.71 for predicting no change", "least_change_taken_as_resolved": "0.8 eV"}}, "failed": {"a barrier's change between two metals on one substrate": "an error of 0.44 eV, against a bar of 0.40 and 0.38 for predicting no change", "work of separation": "an error in a change of 1.04 J/m², against a bar of 0.45 and 0.54 for predicting no change"}}, "known_limit": "Against measurements of liquid metals on crystals with a gap, this method's works of separation did worse than predicting no change. They are those of ideal, clean faces, and can be many times the measured ones, above all on diamond, SiC and nitrides.", "warnings": ["Nothing tests how far the two crystals would react in time, or whether this interface could be grown. Other faces, endings or oxygen contents can give very different values."], "caution": "Some of these results are doubtful; see the notes after them.", "substrate": {"formula": "RuIn3", "space_group": "P4_2/mnm", "lattice_lengths_A": [7.008, 7.008, 7.279], "face": "(001)", "cells_in_the_ending": 1, "outer_planes_before_relaxing": "In₂, Ru₂In₂ at 1.9 Å (the cut goes through a plane of In₄, and leaves it partly filled, with In₂)", "on_the_relaxed_bare_face": "each element's outermost atom lies at a depth of 0.0 Å for In and 1.5 Å for Ru", "hse06_gap_eV": 0.56, "r2scan_rvv10_gap_without_spin_orbit_coupling_eV": 0.38, "spin_orbit_coupling_included": true, "bare_ionisation_energy_eV": 4.29, "bare_electron_affinity_eV": 3.73}, "film": {"formula": "TaAs", "space_group": "I4_1md", "lattice_lengths_A": [3.437, 3.437, 11.67], "face": "(001)", "cells_in_the_ending": 1, "outer_planes_before_relaxing": "Ta, As at 1.0 Å, Ta at 2.9 Å", "on_the_relaxed_bare_face": "each element's outermost atom lies at a depth of 0.0 Å for As and 1.1 Å for Ta", "note": "The lattice lengths are the unstrained crystal's, and the bare levels the strained film's.", "bare_work_function_eV": 4.46}, "fit": "4 cells of TaAs(001) on 1 of RuIn₃(001), with [100] along [100], in 49.1 Å² and 88 atoms; the film is strained by +1.9% and +1.9% in the plane and −1.4% along its normal", "values": {"electron_barrier_eV": 0.36, "hole_barrier_eV": 0.2, "work_of_separation_J_per_m2": 1.05, "shortest_distance_across_A": 2.62, "interface_dipole_eV": 0.37}, "standard_errors": {"electron_barrier_eV": 0.2, "hole_barrier_eV": 0.2, "interface_dipole_eV": 0.2}, "definitions": {"electron_barrier_eV": "The substrate's conduction edge less the Fermi level.", "hole_barrier_eV": "The Fermi level less the substrate's valence edge.", "work_of_separation_J_per_m2": "The energy to part the interface into two relaxed slabs, with the film still strained.", "shortest_distance_across_A": "The shortest distance between an atom of the substrate and one of the film.", "interface_dipole_eV": "How far joining raises the film's levels against the substrate's, from where a common vacuum level puts them.", "standard_errors": "Rough allowances for tied endings, a field in a slab, charge in r²SCAN's bands or a semimetal's gap on the k-mesh. They aren't statistical, and leave out the method's own error."}, "search": ["the learned potential PET-MAD, with D3's dispersion, relaxed 30 placings of 2 pairs of endings, and has a work of separation of 1.01 J/m² for this one", "RuIn₃ ends, before relaxing and in one cell of its face, in In₂, Ru₂In₂ at 1.9 Å (the cut goes through a plane of In₄, and leaves it partly filled, with In₂)", "TaAs ends, before relaxing and in one cell of its face, in Ta, As at 1.0 Å, Ta at 2.9 Å"], "other_endings": ["in the same DFT with RuIn₃ ending in another arrangement of the same planes, which ranks 0.10 J/m² behind: electron barrier 0.05 eV, hole barrier 0.51 eV, dipole +0.52 eV and work of separation 1.12 J/m², with a bare ionisation energy of 4.45 eV for RuIn₃ and Ta–Ru nearest across (its joined cell's furthest atom, of In, moved 2.32 Å; less sure, for a field in a slab, states deep in a bare slab's gap, a rearranged joined cell and a rearranged bare slab)"], "bonding": "shortest distance across 2.62 Å (Ta–Ru, the film's atom first); contacts within 1.17 times their covalent radii and 0.7 Å of both atoms' shortest: Ta–Ru 8.1 per nm² at 2.62–3.34 Å, Ta–In 18.3 per nm² at 2.73–3.39 Å, As–In 2.0 per nm² at 2.83 Å", "structure": {"cell_A": [[7.008, 0.0, 0.0], [0.0, 7.008, 0.0], [0.0, 0.0, 50.4]], "symbols": "In In Ru Ru In In In In In In Ru Ru In In In In In In Ru Ru In In In In In In Ru Ru In In In In In In Ru Ru In In In In In In Ru Ru In In In In In In Ru Ru In In In In As Ta As Ta As Ta As Ta As Ta As Ta As Ta As Ta As Ta As Ta As Ta As Ta As Ta As Ta As Ta As Ta", "substrate_atoms": 56, "positions_from_the_learned_potential_A": [[4.77, 3.87, 7.56], [6.02, 1.07, 7.4], [5.84, 5.87, 8.94], [1.04, 1.08, 9.11], [0.53, 3.64, 8.71], [3.39, 6.98, 8.71], [1.09, 5.91, 10.64], [5.87, 1.13, 10.65], [4.59, 4.58, 10.84], [2.46, 2.39, 10.83], [4.6, 2.41, 12.58], [2.41, 4.6, 12.58], [0.01, 3.51, 12.52], [3.51, 7.0, 12.53], [2.42, 2.42, 14.26], [4.59, 4.59, 14.26], [5.92, 1.09, 14.46], [1.09, 5.92, 14.46], [5.92, 5.92, 16.18], [1.09, 1.09, 16.18], [0.0, 3.5, 16.18], [3.5, 0.0, 16.18], [1.09, 5.92, 17.9], [5.92, 1.09, 17.9], [4.59, 4.59, 18.1], [2.42, 2.42, 18.1], [4.6, 2.41, 19.82], [2.41, 4.6, 19.82], [0.0, 3.5, 19.82], [3.5, 0.0, 19.82], [2.42, 2.42, 21.54], [4.59, 4.59, 21.54], [5.92, 1.09, 21.74], [1.09, 5.92, 21.74], [5.92, 5.92, 23.46], [1.09, 1.09, 23.46], [0.0, 3.5, 23.46], [3.5, 0.0, 23.46], [1.09, 5.92, 25.18], [5.92, 1.09, 25.18], [4.59, 4.59, 25.38], [2.42, 2.42, 25.38], [4.61, 2.41, 27.06], [2.41, 4.59, 27.04], [6.98, 3.57, 27.13], [3.54, 6.97, 27.14], [2.34, 2.34, 28.65], [4.58, 4.5, 28.96], [5.99, 1.06, 28.86], [1.07, 5.89, 28.96], [5.84, 5.99, 30.88], [1.1, 1.04, 30.64], [0.35, 3.86, 31.12], [3.2, 6.46, 31.0], [5.81, 1.45, 31.75], [3.17, 2.62, 31.42], [6.47, 6.13, 43.0], [1.22, 4.38, 42.07], [4.72, 6.13, 40.08], [6.47, 4.38, 39.12], [4.7, 4.39, 37.17], [6.48, 2.64, 36.28], [6.61, 4.42, 34.35], [1.21, 2.53, 33.53], [2.97, 6.13, 43.0], [4.72, 4.38, 42.07], [1.21, 6.13, 40.08], [2.96, 4.38, 39.12], [1.23, 4.39, 37.2], [2.95, 2.64, 36.21], [2.8, 4.52, 34.23], [4.66, 2.84, 33.82], [6.47, 2.62, 43.0], [1.22, 0.87, 42.07], [4.72, 2.63, 40.08], [6.47, 0.88, 39.12], [4.7, 0.88, 37.19], [6.48, 6.13, 36.31], [6.44, 0.85, 34.42], [1.09, 6.27, 33.15], [2.97, 2.62, 43.0], [4.72, 0.87, 42.07], [1.21, 2.63, 40.08], [2.96, 0.88, 39.12], [1.22, 0.87, 37.18], [2.95, 6.14, 36.26], [3.01, 0.8, 34.25], [4.87, 6.01, 33.34]], "relaxed_positions_A": [[4.77, 3.87, 7.56], [6.02, 1.07, 7.4], [5.84, 5.87, 8.94], [1.04, 1.08, 9.11], [0.53, 3.64, 8.71], [3.39, 6.98, 8.71], [1.09, 5.91, 10.64], [5.87, 1.13, 10.65], [4.59, 4.58, 10.84], [2.46, 2.39, 10.83], [4.6, 2.41, 12.58], [2.41, 4.6, 12.58], [0.01, 3.51, 12.52], [3.51, 7.0, 12.53], [2.42, 2.42, 14.26], [4.59, 4.59, 14.26], [5.92, 1.09, 14.46], [1.09, 5.92, 14.46], [5.92, 5.92, 16.18], [1.09, 1.09, 16.18], [0.0, 3.5, 16.18], [3.5, 0.0, 16.18], [1.09, 5.92, 17.9], [5.92, 1.09, 17.9], [4.59, 4.59, 18.1], [2.42, 2.42, 18.1], [4.6, 2.41, 19.82], [2.41, 4.6, 19.82], [0.0, 3.5, 19.82], [3.5, 0.0, 19.82], [2.42, 2.42, 21.54], [4.59, 4.59, 21.54], [5.92, 1.09, 21.74], [1.09, 5.92, 21.74], [5.92, 5.92, 23.46], [1.09, 1.09, 23.46], [0.0, 3.5, 23.46], [3.5, 0.0, 23.46], [1.09, 5.92, 25.18], [5.92, 1.09, 25.18], [4.59, 4.59, 25.38], [2.42, 2.42, 25.38], [4.59, 2.4, 27.08], [2.4, 4.57, 27.09], [6.96, 3.57, 27.1], [3.55, 6.95, 27.15], [2.31, 2.3, 28.64], [4.59, 4.5, 28.96], [5.99, 1.05, 28.88], [1.04, 5.84, 29.02], [5.81, 5.91, 31.01], [1.09, 0.99, 30.67], [0.36, 3.81, 31.12], [3.19, 6.41, 31.06], [5.81, 1.43, 31.77], [3.14, 2.59, 31.41], [6.49, 6.24, 43.1], [1.24, 4.48, 42.16], [4.74, 6.24, 40.17], [6.49, 4.49, 39.22], [4.72, 4.48, 37.28], [6.5, 2.74, 36.36], [6.6, 4.51, 34.43], [1.23, 2.64, 33.57], [2.99, 6.24, 43.1], [4.74, 4.48, 42.16], [1.23, 6.24, 40.17], [2.98, 4.49, 39.22], [1.25, 4.49, 37.29], [2.97, 2.73, 36.31], [2.84, 4.59, 34.33], [4.68, 2.94, 33.75], [6.49, 2.73, 43.1], [1.24, 0.98, 42.16], [4.74, 2.74, 40.17], [6.49, 0.98, 39.22], [4.73, 0.98, 37.29], [6.49, 6.23, 36.4], [6.45, 0.97, 34.48], [1.11, 6.32, 33.27], [2.99, 2.73, 43.1], [4.74, 0.98, 42.16], [1.23, 2.74, 40.17], [2.98, 0.98, 39.22], [1.24, 0.98, 37.28], [2.98, 6.24, 36.33], [3.01, 0.92, 34.33], [4.85, 6.12, 33.45]], "largest_force_eV_per_A": 0.076}, "notes_on_the_results": {"warnings": ["Alone, the slab of RuIn₃ has states deep in its gap, as a face that isn't fully reconstructed does. Its bare levels, the dipole and the work may therefore be far from a real surface's, and so may the line-up where the crystals hardly bond.", "The Fermi level has reached r²SCAN's own valence band, whose carriers hold it back, so the barriers are less sure. The edges are read just behind the relaxed atoms.", "TaAs has few states at its Fermi level, which its faces, strain or doping can therefore move, and it's calculated without spin–orbit coupling.", "The joined cell has rearranged, moving an atom of In in RuIn₃ by 1.5 Å, and another search could end elsewhere.", "Alone, the slab of TaAs has rearranged, moving an atom of Ta by 2.1 Å. Its bare levels are that slab's, and the work is measured against it."]}, "run_times": ["structure search with the learned potential PET-MAD and D3 (88 atoms): 162 s on 16 vCPUs (AMD EPYC).", "r²SCAN+rVV10 potentials and edges of a bulk crystal in our DFT code (16 atoms): 7 s on 16 vCPUs (AMD EPYC).", "HSE06 band edges of a bulk crystal in our DFT code (16 atoms): 5 s on 60 vCPUs (AMD EPYC).", "r²SCAN+rVV10 relaxation of a slab in our DFT code, 5 runs (32 to 88 atoms): 78 to 181 s each on 16 vCPUs (AMD EPYC, Intel Xeon).", "r²SCAN+rVV10 single point of a slab in our DFT code, 4 runs (56 to 88 atoms): 87 to 563 s each on 60 vCPUs (AMD EPYC, Intel Xeon).", "r²SCAN+rVV10 single point of a slab in our DFT code (32 atoms): 89 s on 16 vCPUs (Intel Xeon)."]}